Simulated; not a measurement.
{"series": "Ordered monolayers: R–SO₃H → RSO₃* + H*; bare monoclinic HfO₂(001); 3.79 molecules per nm²", "what_changes": "the tail", "about": "These values are gathered from the members' own records, and the series may have further members that aren't given here. A pair of members is compared in the methods that have both. The methods disagree on it if two put it in opposite orders, each by more than any stated margin, and it's otherwise too close to tell if one is within that margin. Signs are counted likewise. A percentage is null where the mean size is within the margin. Agreement between methods doesn't show that they're right.", "quantities": [{"quantity": "the energy of the equation, per molecule, in eV", "methods_and_checks": ["Plane-wave PAW DFT in VASP 6.6.1, at 0 K with no vibrations. rev-vdW-DF2 relaxed the structures, and r²SCAN+rVV10, optB88-vdW and BEEF-vdW are single points on those. These calculations missed our marks against measured monolayers, as their changes of work function are off by 69 to 87%, mostly too negative, and their energies are unchecked. A second, harder search of 55 random layers found a packing over 0.1 eV lower for 3 of them, by up to 0.3 eV (16%). It moved their changes of work function, which depend strongly on the packing, by about 0.14 eV (12%) on average, and by up to 1.6 eV."], "members": [{"member": "R = butyl", "rev-vdW-DF2": -3.02, "r²SCAN+rVV10": -3.33, "optB88-vdW": -3.32, "BEEF-vdW": -2.38}, {"member": "R = phenyl", "rev-vdW-DF2": -2.84, "r²SCAN+rVV10": -3.19, "optB88-vdW": -3.16, "BEEF-vdW": -2.1}, {"member": "R = octyl", "rev-vdW-DF2": -3.37, "r²SCAN+rVV10": -3.7, "optB88-vdW": -3.82, "BEEF-vdW": -2.64}, {"member": "R = 1H,1H,2H,2H-perfluorodecyl", "rev-vdW-DF2": -3.49, "r²SCAN+rVV10": -4.0, "optB88-vdW": -4.19, "BEEF-vdW": -3.08}, {"member": "R = dodecyl", "rev-vdW-DF2": -3.72, "r²SCAN+rVV10": -4.05, "optB88-vdW": -4.31, "BEEF-vdW": -2.92}, {"member": "R = octadecyl", "rev-vdW-DF2": -4.26, "r²SCAN+rVV10": -4.59, "optB88-vdW": -5.06, "BEEF-vdW": -3.32}], "agreement": {"margin": 0.1, "all methods": {"on_each_member's_sign": {"agree": 6, "disagree": 0}, "on_each_pair's_order": {"agree": 14, "disagree": 1}}, "r²SCAN+rVV10 against rev-vdW-DF2": {"on_each_member's_sign": {"agree": 6, "disagree": 0}, "on_each_pair's_order": {"agree": 14, "disagree": 0, "too_close_to_tell": 1}, "mean_difference": -0.36, "mean_absolute_difference_as_percent_of_the_mean_size": 10.4, "mean_absolute_difference_in_changes_between_members_as_percent_of_their_mean_size": 11.4}, "optB88-vdW against rev-vdW-DF2": {"on_each_member's_sign": {"agree": 6, "disagree": 0}, "on_each_pair's_order": {"agree": 15, "disagree": 0}, "mean_difference": -0.527, "mean_absolute_difference_as_percent_of_the_mean_size": 15.3, "mean_absolute_difference_in_changes_between_members_as_percent_of_their_mean_size": 40.6}, "BEEF-vdW against rev-vdW-DF2": {"on_each_member's_sign": {"agree": 6, "disagree": 0}, "on_each_pair's_order": {"agree": 14, "disagree": 1}, "mean_difference": 0.71, "mean_absolute_difference_as_percent_of_the_mean_size": 20.6, "mean_absolute_difference_in_changes_between_members_as_percent_of_their_mean_size": 33.7}}}, {"quantity": "the change of work function, in eV", "methods_and_checks": ["Plane-wave PAW DFT in VASP 6.6.1, at 0 K with no vibrations. rev-vdW-DF2 relaxed the structures, and r²SCAN+rVV10, optB88-vdW and BEEF-vdW are single points on those. These calculations missed our marks against measured monolayers, as their changes of work function are off by 69 to 87%, mostly too negative, and their energies are unchecked. A second, harder search of 55 random layers found a packing over 0.1 eV lower for 3 of them, by up to 0.3 eV (16%). It moved their changes of work function, which depend strongly on the packing, by about 0.14 eV (12%) on average, and by up to 1.6 eV."], "members": [{"member": "R = butyl", "rev-vdW-DF2": -1.72, "r²SCAN+rVV10": -1.73, "optB88-vdW": -1.73, "BEEF-vdW": -1.66}, {"member": "R = phenyl", "rev-vdW-DF2": -2.16, "r²SCAN+rVV10": -2.19, "optB88-vdW": -2.18, "BEEF-vdW": -2.11}, {"member": "R = octyl", "rev-vdW-DF2": -1.6, "r²SCAN+rVV10": -1.61, "optB88-vdW": -1.6, "BEEF-vdW": -1.54}, {"member": "R = 1H,1H,2H,2H-perfluorodecyl", "rev-vdW-DF2": -0.06, "r²SCAN+rVV10": -0.05, "optB88-vdW": -0.06, "BEEF-vdW": 0.01}, {"member": "R = dodecyl", "rev-vdW-DF2": -1.6, "r²SCAN+rVV10": -1.62, "optB88-vdW": -1.61, "BEEF-vdW": -1.55}, {"member": "R = octadecyl", "rev-vdW-DF2": -1.59, "r²SCAN+rVV10": -1.6, "optB88-vdW": -1.6, "BEEF-vdW": -1.54}], "agreement": {"margin": 0.3, "all methods": {"on_each_member's_sign": {"agree": 5, "disagree": 0, "too_close_to_tell": 1}, "on_each_pair's_order": {"agree": 9, "disagree": 0, "too_close_to_tell": 6}}, "r²SCAN+rVV10 against rev-vdW-DF2": {"on_each_member's_sign": {"agree": 5, "disagree": 0, "too_close_to_tell": 1}, "on_each_pair's_order": {"agree": 9, "disagree": 0, "too_close_to_tell": 6}, "mean_difference": -0.0117, "mean_absolute_difference_as_percent_of_the_mean_size": 1.0, "mean_absolute_difference_in_changes_between_members_as_percent_of_their_mean_size": 2.1}, "optB88-vdW against rev-vdW-DF2": {"on_each_member's_sign": {"agree": 5, "disagree": 0, "too_close_to_tell": 1}, "on_each_pair's_order": {"agree": 9, "disagree": 0, "too_close_to_tell": 6}, "mean_difference": -0.00833, "mean_absolute_difference_as_percent_of_the_mean_size": 0.6, "mean_absolute_difference_in_changes_between_members_as_percent_of_their_mean_size": 1.2}, "BEEF-vdW against rev-vdW-DF2": {"on_each_member's_sign": {"agree": 5, "disagree": 0, "too_close_to_tell": 1}, "on_each_pair's_order": {"agree": 9, "disagree": 0, "too_close_to_tell": 6}, "mean_difference": 0.0567, "mean_absolute_difference_as_percent_of_the_mean_size": 3.9, "mean_absolute_difference_in_changes_between_members_as_percent_of_their_mean_size": 1.3}}}]}